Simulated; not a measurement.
{"formula": "Ca6Ir7Al16", "space_group": "Fm-3m", "property": "Bader charges", "method": {"name": "r²SCAN, with Bader's analysis of the density", "program": "our DFT code", "known_error": "In our tests on over 100 crystals, our DFT code's and VASP's mean charges of an element differed by 0.01 e in the median, and by about 0.3 e at most, in perchlorates, where our DFT code's match a calculation with all the electrons."}, "notes": ["Sites are numbered by element in the order of the structure's list, and are given only where an element's atoms differ by 0.05 e or more.", "A Bader charge is not an oxidation state: in a salt it's usually smaller, and in an alloy it also counts how the atoms share the space.", "Our own script averages the atoms' charges, and gives any maximum of the density on a bond between two like atoms of a non-metal or metalloid to those atoms.", "Electrons between the atoms, as in an electride, count as an atom's unless the density has a maximum there.", "The values leave out spin–orbit coupling."], "structure": {"cell": {"a": 12.605}, "sites": [["Ca", "24e", 0.2928, 0, 0], ["Ir", "4a", 0, 0, 0], ["Ir", "24d", 0, 0.25, 0.25], ["Al", "32f", 0.1196, 0.1196, 0.1196], ["Al", "32f", 0.3265, 0.3265, 0.3265]], "relaxed_in": "r²SCAN", "starting_structure": "a guess, made by putting other elements into another crystal's structure, and relaxing or resizing it with learned potentials"}, "values": {"mean_charges_e": {"Ca": 1.29, "Ir": -4.53, "Al": 1.56}, "charges_of_unlike_sites_e": {"Ir1": -4.59, "Ir2": -4.52, "Al1": 1.69, "Al2": 1.43}, "mean_basin_volumes_Å3": {"Ca": 13.7, "Ir": 38.2, "Al": 8.8}, "electrons_outside_the_atoms_per_formula_unit": 1.06}, "ground_state": {"method": "r²SCAN", "program": "our DFT code", "energy_above_hull_meV_per_atom": 0, "magnetic_order": "none"}, "notes_on_the_results": {"notes": ["The density has maxima away from the nuclei, whose 1.06 electrons per formula unit belong to no atom.", "The basins leave out 2% of the cell, where the density is under 0.001 electrons per bohr³ or belongs to no atom.", "The remaining notes are on the crystal's structure and ground state.", "Spin–orbit coupling takes the ground state's density of states at the Fermi level from 0.27 to 0.36 per eV per atom."]}, "run_times": {"this_property": ["Our DFT code, r²SCAN single point with Bader charges (29 atoms, 6×6×6 k-mesh): 23 s on 16 vCPUs (AMD EPYC)."]}}